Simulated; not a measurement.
{"formula": "Au(BF4)F", "space_group": "P4/n", "property": "lattice thermal conductivity", "of": {"temperature_K": 300}, "method": {"name": "harmonic phonons by finite displacements in r²SCAN", "program": "Our DFT code for the forces and phonopy 4.13 for the interpolation, with our own scripts for the force constants and sums", "known_error": "In our tests of r²SCAN, 11 of 136 crystals with a measured structure had an imaginary mode, and in 7 crystals whose lowest mode was at 20i to 73i cm⁻¹, VASP's lay within 9 cm⁻¹ of it."}, "notes": ["Its magnetic state has less symmetry than its space group, as has any distortion that comes with it, which can split modes, and where it makes two kinds of one named point, the softer is listed.", "The values leave out spin–orbit coupling.", "The remaining notes are on the crystal's structure and ground state.", "With spin–orbit coupling a gap in r²SCAN is usually too narrow, so it needn't be nearer the real one than the gap without.", "r²SCAN can choose the wrong magnetic order, or give one to a crystal that really has none."], "caution": "Some of these results are doubtful; see the notes after them.", "values": {"conductivity_W_per_m_K": null}, "structure": {"origin_choice": 2, "cell": {"a": 6.693, "c": 4.079}, "sites": [["Au", "2c", 0.25, 0.25, 0.1644], ["B", "2a", 0.25, 0.75, 0], ["F", "2c", 0.25, 0.25, 0.6645], ["F", "8g", 0.1017, 0.6628, 0.8034]], "relaxed_in": "r²SCAN", "starting_structure": "a guess, made by putting other elements into another crystal's structure, and relaxing or resizing it with learned potentials"}, "ground_state": {"method": "r²SCAN", "program": "our DFT code", "energy_above_hull_meV_per_atom": 34, "magnetic_order": "antiferromagnetic"}, "notes_on_the_results": {"notes": ["No conductivity was calculated, since the Boltzmann equation needs every phonon to be real.", "There are imaginary modes at 6 of the 8 wavevectors that were calculated. The lowest calculated mode is 120i cm⁻¹ at A. It has 93% of its kinetic energy on F, and moves the atoms mostly perpendicular to c. F moves furthest. So the crystal would distort at 0 K, unless zero-point motion prevents it. Heat can make such a structure stable, which harmonic phonons can't show.", "The remaining notes are on the crystal's structure and ground state.", "Without a U, the gap in r²SCAN of a compound with moments on an open d shell can be several times too narrow."]}, "run_times": {"this_property": ["Our DFT code, r²SCAN single point, 103 runs (spin-polarised): from 32 s (28 atoms, 180 k-points) to 1.9 min (56 atoms, 90 k-points) on 16 vCPUs, summing to 2.1 h.", "Our DFT code, PBEsol+U single point, 2 runs (28 atoms, 3×3×3 k-mesh, spin-polarised): 13 to 15 s each on 4 vCPUs (AMD EPYC).", "Our DFT code, PBEsol+U search for the lowest filling of the orbitals (28 atoms, 2×2×2 k-mesh, spin-polarised, light settings): 10 s on 4 vCPUs (AMD EPYC).", "Our DFT code, PBEsol+U relaxation, 2 runs (28 atoms, spin-polarised): 17 s (3×3×3 k-mesh, 8 steps) and 18 s (96 k-points, 2 steps) on 16 vCPUs (AMD EPYC).", "Our DFT code, PBEsol+U single point with band energies, 4 runs (28 atoms, 96 k-points, spin-polarised): from 17 s (bands at 15 k-points) to 31 s (bands at 75 k-points) on 16 vCPUs (AMD EPYC), summing to 86 s.", "Our DFT code, PBEsol+U DFPT permittivity and Born charges with their ground state (28 atoms, 4×4×4 k-mesh, 5×5×5 k-mesh for the density and further k-points of its own for the field's response, spin-polarised): 4.9 min on 16 vCPUs (AMD EPYC).", "phonopy, phonon spectrum and thermal properties from given force constants (14 atoms): 4 s on 4 vCPUs (AMD EPYC).", "phonopy, phonon density of states from given force constants (14 atoms): 2 s on 4 vCPUs (AMD EPYC).", "Together these used 36 vCPU-hours."]}}